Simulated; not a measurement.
{"material": "amorphous Si₈₃Al₁₂Ti₅ oxide", "family": "silicate, aluminate and oxynitride glasses", "design": {"Al": 12, "Mg": 0, "Sr": 0, "La": 0, "Y": 0, "Sc": 0, "Ta": 0, "Ti": 5, "nitrogen": 0}, "nominal_atomic_percent": {"Si": 28.23, "Al": 4.08, "Ti": 1.7, "O": 65.99}, "method": "One small cell of this glass, which a learned potential quenched from the melt. r²SCAN in the DFT code relaxed the atoms without spin, in a cell whose volume the potential had set, and HSE06 was run on the result. A gap lies between a cell's highest filled and lowest empty levels at Γ, so tail and defect states count. The formation energy is from the elements' crystals and O₂ and N₂ molecules, with no correction. The quench is many orders of magnitude faster than any real melt's, and the glass has no hydrogen or pores, so a deposited film may be denser or lighter. This composition may crystallise or unmix when it is really melted.", "check_against_measurements": "None of these values has been checked against measurements.", "atoms_in_the_cell": {"Al": 4, "O": 54, "Si": 23, "Ti": 1}, "shows_crystalline_order": false, "formation_energy_ev_per_atom": -2.941, "r2scan_gap_ev": 3.279, "hse06_gap_ev": 4.679, "relaxation": {"converged": true, "steps": 6, "energy_change_ev": -0.082, "largest_force_left_ev_per_angstrom": 0.046}, "structure_from_the_learned_potential": {"cubic_cell_side_angstrom": 10.736, "positions_angstrom": {"Al": [[4.086, 9.803, 1.03], [3.327, 10.222, 6.527], [2.199, 8.456, 4.66], [9.122, 8.004, 10.097]], "O": [[5.463, 8.517, 1.499], [7.779, 8.497, 0.336], [5.396, 3.446, 3.469], [2.498, 9.517, 0.57], [8.253, 1.805, 3.169], [3.428, 7.026, 1.513], [0.671, 10.598, 9.818], [7.633, 2.087, 0.567], [10.525, 7.293, 5.378], [4.329, 10.694, 2.443], [8.862, 6.478, 7.142], [3.577, 9.68, 4.768], [5.51, 10.281, 10.615], [5.084, 4.679, 9.019], [9.022, 6.315, 9.967], [7.404, 10.578, 1.771], [8.477, 8.592, 8.57], [6.168, 9.56, 4.129], [8.777, 8.879, 4.042], [2.391, 8.608, 6.517], [5.118, 6.948, 10.246], [6.85, 2.655, 5.376], [10.458, 4.239, 3.567], [6.363, 6.854, 7.952], [4.96, 1.078, 4.688], [1.438, 3.032, 5.235], [2.492, 0.97, 6.489], [10.465, 4.749, 6.165], [0.749, 8.869, 3.763], [9.743, 6.759, 2.932], [4.042, 3.097, 5.904], [0.966, 6.6, 7.519], [9.755, 4.675, 1.093], [6.874, 1.645, 8.806], [9.38, 1.43, 9.383], [0.973, 2.312, 10.286], [0.188, 4.56, 9.371], [10.716, 8.352, 0.001], [4.863, 3.608, 0.8], [3.674, 6.728, 7.983], [7.349, 8.53, 6.213], [9.532, 2.478, 5.316], [2.741, 4.192, 10.064], [8.004, 0.289, 5.355], [5.673, 5.77, 1.959], [3.372, 4.723, 2.73], [8.401, 3.842, 9.598], [1.968, 3.195, 7.807], [2.046, 8.477, 9.052], [9.899, 0.946, 1.145], [4.62, 10.447, 7.701], [2.681, 6.922, 4.044], [1.187, 5.834, 2.028], [4.296, 2.116, 9.471]], "Si": [[4.809, 10.42, 3.929], [2.259, 7.528, 7.792], [9.54, 4.862, 10.203], [1.446, 3.546, 9.321], [5.068, 6.297, 8.747], [8.15, 1.815, 4.806], [2.625, 6.152, 2.645], [8.048, 2.288, 9.734], [8.354, 1.174, 1.692], [7.582, 9.503, 4.952], [10.668, 3.61, 5.052], [4.984, 6.964, 1.102], [10.427, 5.369, 2.397], [10.615, 1.122, 10.386], [5.277, 2.645, 4.892], [10.368, 6.276, 6.614], [2.511, 2.565, 6.378], [10.128, 7.988, 3.954], [6.703, 9.49, 0.836], [4.273, 3.662, 10.015], [4.861, 4.338, 2.246], [7.756, 7.632, 7.516], [1.278, 9.173, 10.305]], "Ti": [[5.327, 0.719, 9.009]]}}, "structure_relaxed_by_dft": {"cubic_cell_side_angstrom": 10.736, "positions_angstrom": {"Al": [[4.089, 9.755, 1.057], [3.343, 10.239, 6.543], [2.185, 8.456, 4.682], [9.137, 7.988, 10.098]], "O": [[5.487, 8.501, 1.518], [7.783, 8.482, 0.334], [5.383, 3.385, 3.427], [2.496, 9.503, 0.598], [8.226, 1.84, 3.148], [3.465, 7.045, 1.552], [0.663, 10.582, 9.849], [7.582, 2.025, 0.536], [10.544, 7.289, 5.351], [4.336, 10.652, 2.468], [8.868, 6.489, 7.128], [3.589, 9.673, 4.797], [5.508, 10.274, 10.642], [5.073, 4.69, 9.017], [8.982, 6.3, 9.927], [7.412, 10.557, 1.8], [8.496, 8.604, 8.58], [6.175, 9.536, 4.156], [8.804, 8.903, 4.041], [2.384, 8.628, 6.542], [5.112, 6.949, 10.255], [6.833, 2.679, 5.354], [10.473, 4.298, 3.575], [6.372, 6.877, 7.969], [4.964, 1.062, 4.707], [1.42, 3.024, 5.213], [2.489, 0.972, 6.475], [10.487, 4.749, 6.179], [0.764, 8.883, 3.749], [9.76, 6.797, 2.895], [4.025, 3.105, 5.868], [0.952, 6.63, 7.526], [9.787, 4.696, 1.084], [6.876, 1.625, 8.769], [9.359, 1.389, 9.378], [0.939, 2.312, 10.257], [0.175, 4.569, 9.35], [10.729, 8.307, 0.025], [4.821, 3.606, 0.782], [3.672, 6.743, 8.001], [7.388, 8.55, 6.226], [9.512, 2.508, 5.288], [2.718, 4.177, 10.044], [7.996, 0.31, 5.317], [5.691, 5.727, 1.939], [3.383, 4.738, 2.751], [8.402, 3.819, 9.632], [1.954, 3.184, 7.79], [2.047, 8.485, 9.071], [9.874, 0.947, 1.138], [4.635, 10.477, 7.724], [2.691, 6.929, 4.074], [1.212, 5.864, 2.018], [4.294, 2.117, 9.457]], "Si": [[4.82, 10.398, 3.954], [2.253, 7.541, 7.809], [9.535, 4.866, 10.197], [1.418, 3.54, 9.298], [5.077, 6.312, 8.749], [8.133, 1.839, 4.786], [2.637, 6.168, 2.667], [8.045, 2.263, 9.724], [8.335, 1.169, 1.69], [7.608, 9.507, 4.954], [10.661, 3.632, 5.039], [5.011, 6.944, 1.115], [10.448, 5.405, 2.385], [10.599, 1.112, 10.386], [5.262, 2.634, 4.878], [10.373, 6.286, 6.598], [2.492, 2.569, 6.356], [10.15, 8.001, 3.939], [6.719, 9.473, 0.848], [4.25, 3.672, 9.998], [4.846, 4.32, 2.238], [7.782, 7.644, 7.527], [1.27, 9.16, 10.331]], "Ti": [[5.341, 0.719, 9.043]]}}, "run_times": ["a learned potential's quench at 7 K/ps in LAMMPS, 4 melts to a run, 4 runs (400 atoms): 3,993 to 4,587 s each on 4 vCPUs (AMD EPYC).", "a learned potential's quench of 6 small cells in LAMMPS (82 atoms): 355 s on 4 vCPUs (AMD EPYC).", "r²SCAN relaxation, 6 runs (79 to 82 atoms): 27 to 50 s each on 16 vCPUs (AMD EPYC, Intel Xeon).", "r²SCAN single point, 6 runs (79 to 82 atoms): 6 to 11 s each on 16 vCPUs (AMD EPYC, Intel Xeon).", "HSE06 single point, 6 runs (79 to 82 atoms): 14 to 24 s each on 16 vCPUs (AMD EPYC, Intel Xeon)."]}